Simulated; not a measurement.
{"series": "Core-level shifts of the host's atoms around a guest on a site of O in anatase TiO₂", "what_changes": "the guest and the charge, and with them at times the shape or the kind of site", "about": "These values are gathered from the members' own records, and the series may have further members that aren't given here. A pair of members is compared in the methods that have both. The methods disagree on it if two put it in opposite orders, each by more than any stated margin, and it's otherwise too close to tell if one is within that margin. Signs are counted likewise. A percentage is null where the mean size is within the margin. Agreement between methods doesn't show that they're right.", "quantities": [{"quantity": "the Ti 2p shift of the defect's own Ti, or else of the one whose bonds it changes most, or if our count of bonds finds none, of the one within 5.5 Å that has the largest initial-state shift, against its own site in the perfect crystal (or, if it's on none, the mean of the sites), in eV", "methods_and_checks": ["Each is a ΔSCF shift in VASP, with a whole core hole, on r²SCAN's structure in a cell of 162 sites, and is positive for a higher binding energy. A small v is a vacancy. This method missed its lab check: r²SCAN's shifts of hosts' atoms were a mean 56% off those measured for the same bonds at surfaces, at interfaces and in films, mostly too large at charged defects and too small at neutral ones, and its shifts of guests were 89% off. That of Si–H in silicon had the wrong sign, and no metal's line was checked."], "members": [{"member": "F_O(+1)", "note": "The Ti is on or near a site of its own, 2.2 Å from the nearest part of the defect, and has 5 O at 1.87 to 1.94 Å and 1 F at 2.20 Å.", "r²SCAN": 0.19, "HSE06": 0.19, "PBEsol": 0.17}, {"member": "N_O(-1)", "note": "The Ti is on or near a site of its own, 1.9 Å from the nearest part of the defect, and has 1 N at 1.92 Å and 5 O at 1.94 to 2.12 Å.", "r²SCAN": -0.7, "HSE06": -0.85, "PBEsol": -0.61}], "agreement": {"margin": 0.1, "all methods": {"on_each_member's_sign": {"agree": 2, "disagree": 0}, "on_each_pair's_order": {"agree": 1, "disagree": 0}}, "HSE06 against r²SCAN": {"on_each_member's_sign": {"agree": 2, "disagree": 0}, "on_each_pair's_order": {"agree": 1, "disagree": 0}, "mean_difference": -0.075, "mean_absolute_difference_as_percent_of_the_mean_size": 16.9, "mean_absolute_difference_in_changes_between_members_as_percent_of_their_mean_size": 16.9}, "PBEsol against r²SCAN": {"on_each_member's_sign": {"agree": 2, "disagree": 0}, "on_each_pair's_order": {"agree": 1, "disagree": 0}, "mean_difference": 0.035, "mean_absolute_difference_as_percent_of_the_mean_size": 12.4, "mean_absolute_difference_in_changes_between_members_as_percent_of_their_mean_size": 12.4}}}, {"quantity": "the O 1s shift of any O that is bonded to H, or else of the defect's own O, or else of the one whose bonds it changes most, or if our count of bonds finds none, of the one within 5.5 Å that has the largest initial-state shift, against its own site in the perfect crystal (or, if it's on none, the mean of the sites), in eV", "methods_and_checks": ["Each is a ΔSCF shift in VASP, with a whole core hole, on r²SCAN's structure in a cell of 162 sites, and is positive for a higher binding energy. A small v is a vacancy. This method missed its lab check: r²SCAN's shifts of hosts' atoms were a mean 56% off those measured for the same bonds at surfaces, at interfaces and in films, mostly too large at charged defects and too small at neutral ones, and its shifts of guests were 89% off. That of Si–H in silicon had the wrong sign, and no metal's line was checked."], "members": [{"member": "F_O(+1)", "note": "The O is on or near a site of its own, 3.8 Å from the nearest part of the defect, and has 3 Ti at 1.82 to 2.03 Å. It was chosen for its initial-state shift.", "r²SCAN": 0.39, "HSE06": 0.41, "PBEsol": 0.37}, {"member": "N_O(-1)", "note": "The O is on or near a site of its own, 4.0 Å from the nearest part of the defect, and has 3 Ti at 1.89 to 2.12 Å. It was chosen for its initial-state shift.", "r²SCAN": -0.21, "HSE06": -0.24, "PBEsol": -0.19}], "agreement": {"margin": 0.1, "all methods": {"on_each_member's_sign": {"agree": 2, "disagree": 0}, "on_each_pair's_order": {"agree": 1, "disagree": 0}}, "HSE06 against r²SCAN": {"on_each_member's_sign": {"agree": 2, "disagree": 0}, "on_each_pair's_order": {"agree": 1, "disagree": 0}, "mean_difference": -0.005, "mean_absolute_difference_as_percent_of_the_mean_size": 8.3, "mean_absolute_difference_in_changes_between_members_as_percent_of_their_mean_size": 8.3}, "PBEsol against r²SCAN": {"on_each_member's_sign": {"agree": 2, "disagree": 0}, "on_each_pair's_order": {"agree": 1, "disagree": 0}, "mean_difference": 0.0, "mean_absolute_difference_as_percent_of_the_mean_size": 6.7, "mean_absolute_difference_in_changes_between_members_as_percent_of_their_mean_size": 6.7}}}]}